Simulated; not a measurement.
{"what": "One Ar atom of 35 eV hits a free monolayer of h-BN, along the normal, as an ion from a plasma would", "aimed_at": "point 1 of an evenly scattered sequence", "series": "Other records change one of the energy, the projectile, the angle, the aim and the surface.", "method": "Born–Oppenheimer dynamics on r²SCAN forces from plane-wave PAW DFT in VASP, at a cutoff of 400 eV, with the PAW files B_GW, N_GW_new and Ar_GW, the Γ point, Gaussian smearing of 0.08 eV and no dipole correction. Our script moved the atoms by velocity Verlet, with a varying time step. The slab was relaxed in r²SCAN, to forces of 0.01 eV/Å, and starts at rest, with no thermal or zero-point motion. The Ar arrives as a neutral atom with 35 eV far from the surface, and stands for an ion that has been neutralised on its way in. Atoms over 8.1 Å to the side of the first contact have a weak friction, which takes up what would have spread sideways, unless the projectile has touched them or they're off their sites. Spin-polarised states are tried as atoms come loose. They're also tried every 70 steps while a bond is broken. If a trial's state is lower, and the atom or group that gains the moment is loose, that gets the difference back as motion, having been pulled back by too high a state. Otherwise the difference is lost. Whatever comes clear of the slab is taken out of the cell, and its energy is corrected for the rest of its way by calculating it and the slab apart. The run ends 60 fs after the last atom had 1 eV or was on its way out, or at a limit of time or steps. It goes on for up to 510 fs after the hardest collision while a halogen, or a projectile heavier than He, is driven in and most of the energy is potential, since it may then rebound. If a bond has changed, or the slab has gained or lost an atom, it's then relaxed with its back held, which is a sudden quench.", "surface": "The sheet has the bulk crystal's lattice, and hangs free. The cell is B₇₅N₇₅, over 406 Å², and 0.0 Å thick.", "known_errors": "This is one trajectory, and no yield or mean. The first collision changes smoothly with the aim and the energy, but what leaves and what damage stays can change wholly with a shift of a few tenths of an Å, as a real surface's vibrations would bring. The surface is undamaged, where one under a plasma is soon disordered. The electrons stay in their ground state, so an ion's neutralisation energy and any heating of the electrons are left out. Along the part of its path that lies no more than 1 Å outside the slab, Lindhard and Scharff's formula puts the projectile's loss to them at 0.3 eV (under 1% of its energy), which is only a rough guide for so slow an atom, and ignores the slab's gap, which should lessen it. The usual cells' sizes and frictions were tested with the learned potential NEP89 and a ZBL repulsion, on 780 impacts of Ar at 25 to 75 eV on 13 surfaces, against cells of about 800 to 1,500 atoms, which for the amorphous ones were wider but no deeper. The projectile's fate was the same in 97%, and the energy that it kept differed by a mean 0.4% of the impact's. Where either cell lost an atom off its top, both lost as many in about 70%. The counts of broken bonds differed by 28% of their mean. The sheet has no substrate, which would stiffen it, and could catch or send back what passes through. This sort of impact hasn't been checked against measurements.", "depths": "Depths count down from the host's top, which is the highest atom of its own elements in the slab at rest, outside any loose molecule, and are negative above that. Bonds are judged by distance.", "first_atoms_near_the_line_of_flight_in_r²SCAN": [{"atom": "B", "depth_Å": 0.0, "off_the_line_by_Å": 0.71, "bonded_to": "3 N", "its_shortest_bond_Å": 1.44, "Bader_charge_e": 2.21}, {"atom": "N", "depth_Å": 0.0, "off_the_line_by_Å": 0.73, "bonded_to": "3 B", "its_shortest_bond_Å": 1.44, "Bader_charge_e": -2.22}, {"atom": "N", "depth_Å": 0.0, "off_the_line_by_Å": 1.88, "bonded_to": "3 B", "its_shortest_bond_Å": 1.44, "Bader_charge_e": -2.22}, {"atom": "B", "depth_Å": 0.0, "off_the_line_by_Å": 1.89, "bonded_to": "3 N", "its_shortest_bond_Å": 1.44, "Bader_charge_e": 2.22}], "outcome_in_r²SCAN": "The Ar is reflected, and keeps 0.76 eV (2.2% of its energy). Nothing else leaves within 277 fs. No bond is left broken or new.", "the_trajectory_in_r²SCAN": {"fs": 277, "steps": 147, "the_projectile's_greatest_depth_Å": -0.47, "its_closest_approaches_Å": {"B": 1.39, "N": 1.68}, "what_came_clear": [{"what": "Ar", "through": "the top", "clear_after_fs": 210, "kinetic_energy_far_away_eV": 0.76, "degrees_from_the_normal": 27, "turned_by_degrees": 153, "cost_of_the_rest_of_its_way_when_taken_out_eV": 0.02}], "greatest_kinetic_energy_of_one_of_the_slab's_atoms_eV": {"B": {"in_the_trajectory": 5.66, "from_a_head-on_collision_of_two_free_atoms": 23.47}, "N": {"in_the_trajectory": 10.62, "from_a_head-on_collision_of_two_free_atoms": 26.91}}, "where_the_energy_is_at_the_end_eV": {"the_motion_of_all_that_left": 0.76, "the_motion_of_all_that_stayed": 15.03, "potential_energy": 11.55, "taken_up_by_friction": 7.85, "lost_by_the_total's_error": -0.18}, "some_steps": {"columns": ["fs", "the projectile's depth, Å", "its kinetic energy, eV", "its nearest atom, Å", "the slab's kinetic energy, eV", "the potential energy, eV"], "rows": [[1.0, -3.42, 35.03, "B 3.49", 0.0, -0.03], [6.0, -2.77, 34.82, "B 2.86", 0.0, 0.17], [11.0, -2.12, 33.0, "B 2.24", 0.04, 1.94], [16.4, -1.48, 24.35, "B 1.68", 1.28, 9.36], [21.9, -0.99, 9.28, "B 1.39", 9.64, 16.11], [25.6, -0.8, 3.3, "B 1.51", 17.32, 14.34], [64.5, -0.52, 0.32, "B 2.85", 15.5, 18.99], [105.0, -0.92, 0.49, "N 2.99", 16.0, 18.33], [141.1, -1.44, 0.64, "B 3.29", 19.47, 14.41], [176.0, -2.01, 0.75, "N 3.31", 15.66, 17.13], [208.0, -2.56, 0.78, "N 3.75", 13.1, 17.59], [249.4, null, null, null, 14.36, 13.87]]}}, "the_hardest_collision": {"about": "The step with the greatest force on the projectile, before anything had left. Its potential energy counts from the slab at rest and the projectile far away, and is a single point in each method on r²SCAN's structures.", "fs": 21.9, "depth_Å": -0.99, "nearest_atom": "B", "distance_Å": 1.39, "r²SCAN_force_eV_per_Å": 36.7, "the_projectile's_kinetic_energy_eV": 9.28, "potential_energy_eV": {"r²SCAN": 16.11, "r²SCAN+rVV10": 15.96, "PBEsol": 15.11, "RPBE": 16.41}, "the_methods'_spread": "1.30 eV, which is 4% of the impact's energy"}, "starting_structure": {"about": "36 atoms at and beneath the first contact, relaxed in r²SCAN. All places are in Cartesian Å, with x and y from the aim, and z from the host's top. The line of flight crosses x = y = 0 at z = 2.00.", "cell": [[18.754, -10.828, 0.0], [0.0, 21.655, 0.0], [0.0, 0.0, 14.0]], "r²SCAN_gap_on_these_k-points_eV": 5.44, "atoms": ["B 0.60 0.39 0.00", "N -0.65 -0.33 0.00", "N 1.85 -0.33 0.00", "B -0.65 -1.77 0.00", "N 0.60 1.84 0.00", "B -1.90 0.39 0.00", "B 1.85 -1.77 0.00", "N 0.60 -2.50 0.00", "B -0.65 2.56 0.00", "N -1.90 1.84 0.00", "B 3.10 0.39 0.00", "N -1.90 -2.50 0.00", "B 1.85 2.56 0.00", "N -3.15 -0.33 0.00", "N 3.10 1.84 0.00", "B -3.15 -1.77 0.00", "N 3.10 -2.50 0.00", "B 0.60 -3.94 0.00", "N -0.65 4.00 0.00", "B -3.15 2.56 0.00", "N 4.35 -0.33 0.00", "B -1.90 -3.94 0.00", "N 1.85 4.00 0.00", "B -4.40 0.39 0.00", "B 4.35 -1.77 0.00", "N -0.65 -4.66 0.00", "B 0.60 4.72 0.00", "N -4.40 1.84 0.00", "B 3.10 -3.94 0.00", "N 1.85 -4.66 0.00", "B 4.35 2.56 0.00", "N -4.40 -2.50 0.00", "B -1.90 4.72 0.00", "N -3.15 4.00 0.00", "B 5.60 0.39 0.00", "N -3.15 -4.66 0.00"]}, "run_times": ["r²SCAN relaxation in VASP (150 atoms): 1,069 s on 32 vCPUs (AMD EPYC).", "single points of a free atom or molecule in VASP, in several spin states (r²SCAN) (1 atoms): 32 s on 16 vCPUs (AMD EPYC).", "a leg of a r²SCAN trajectory in VASP, 3 runs (151 atoms): 367 to 7,355 s each on 32 vCPUs (AMD EPYC).", "single points in VASP (r²SCAN, r²SCAN+rVV10, PBEsol, RPBE), 2 runs (150 to 151 atoms): 364 to 372 s each on 32 vCPUs (Intel Xeon).", "single points of a free atom or molecule in VASP, in several spin states (r²SCAN, r²SCAN+rVV10, PBEsol, RPBE) (1 atoms): 54 s on 16 vCPUs (AMD EPYC).", "r²SCAN single point in VASP, with Bader's charges by critic2 (150 atoms): 297 s on 32 vCPUs (Intel Xeon)."]}